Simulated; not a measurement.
{"property": "segregation of a dopant, solute or vacancy to a planar fault", "host": "InAs", "host_structure": "zinc-blende", "fault": "coherent twin boundary on (1 1 1)", "guest": "Ge on a site of As, at a charge of −1", "series": ["Guests on sites of As at the coherent twin boundary on (1 1 1) in zinc-blende InAs"], "definition": "A segregation energy is that of the cell with the guest at a site, less that with it at the reference, 8.4 Å from the fault's middle. A negative one means that the fault binds the guest. The twin is a rotated one, which keeps the crystal's polarity. The cell has a uniform background of opposite charge, and no free carriers. The record is for this charge alone, which needn't be the stable one. The fault is polar: in r²SCAN an electron's potential energy steps by +0.012 eV across it, as the height rises towards the cation face. So a negative guest lies 0.012 eV higher anywhere above the fault, until free carriers screen the step. Its energies are shifted to count from the crystal on the other side, with the repeated cell's own field taken out. Every method takes r²SCAN's step, so they agree more than they otherwise would.", "method": "r²SCAN, with plane waves and PAW, in a fixed periodic cell of 240 sites, in which the faults lie 18 Å apart and the guest 15.0 Å from its images. The learned potential PET-MAD, which knows no charge, relaxed 20 starts, with the guest or its neighbours pushed off each site. r²SCAN relaxed every atom, from each ideal site, shaken and without symmetry. The plane waves faded out smoothly about a cutoff of 390 eV, with Gaussian smearing of 0.01 eV, and energies are taken to zero width. The k-mesh was 2×2×1, shifted off Γ. The DFT code's search for lower electronic states ran on each final structure, and included magnetic ones. HSE06 and PBEsol repeated the main sites as single points on r²SCAN's structures, at 300 and 300 eV. The structures were scaled by 0.996 for PBEsol, which brings the pure host to that functional's own volume. There is no spin–orbit coupling, and no vibration or temperature. Neighbours are listed out to 3.23 Å, or to 1.22 times the nearest one's distance if that is more.", "known_errors": "No segregation energy has been checked against a measurement. Wider or longer cells moved ten guests' energies by 0.003 eV (3%) on average, and at most by 0.019. A search with about three times the starts, and harder shakes, changed one of 32 cases drawn at random by over 0.01 eV: an interstitial H, by 0.08. None of those guests had a lone pair.", "segregation_energy_on_the_site_nearest_the_fault's_middle_eV": {"r2SCAN": 0.021, "HSE06": 0.02, "PBEsol": 0.021}, "agreement": "The methods agree on the sign. They span 0.001, or 5% of their mean size.", "lowest_site_near_the_fault": {"height_ang": -2.21, "segregation_energy_eV": {"r2SCAN": 0.008, "HSE06": 0.007, "PBEsol": 0.008}}, "sites": [{"height_ang": 1.33, "segregation_energy_eV": {"r2SCAN": 0.021, "HSE06": 0.02, "PBEsol": 0.021}, "r2SCAN": {"without_the_guest": {"stacking": "hexagonal", "neighbours_ang": "3 In at 2.645, 1 In at 2.654", "bader_charge_e": -0.85}, "neighbours_ang": "3 In at 2.584, 1 In at 2.595", "move_off_the_site_ang": 0.0, "bader_charge_e": -0.56, "gap_on_a_mesh_that_misses_the_band_edges_eV": 1.02}}, {"height_ang": -2.21, "segregation_energy_eV": {"r2SCAN": 0.008, "HSE06": 0.007, "PBEsol": 0.008}, "r2SCAN": {"without_the_guest": {"stacking": "cubic", "neighbours_ang": "4 In at 2.647", "bader_charge_e": -0.85}, "neighbours_ang": "4 In at 2.585", "move_off_the_site_ang": 0.0, "bader_charge_e": -0.56, "gap_on_a_mesh_that_misses_the_band_edges_eV": 1.03}}, {"height_ang": 4.85, "segregation_energy_eV": {"r2SCAN": 0.012}, "r2SCAN": {"without_the_guest": {"stacking": "cubic", "neighbours_ang": "4 In at 2.645", "bader_charge_e": -0.84}, "neighbours_ang": "4 In at 2.584", "move_off_the_site_ang": 0.0, "bader_charge_e": -0.55, "gap_on_a_mesh_that_misses_the_band_edges_eV": 1.04}}, {"height_ang": -5.74, "segregation_energy_eV": {"r2SCAN": -0.001}, "r2SCAN": {"without_the_guest": {"stacking": "cubic", "neighbours_ang": "4 In at 2.645", "bader_charge_e": -0.84}, "neighbours_ang": "4 In at 2.584", "move_off_the_site_ang": 0.0, "bader_charge_e": -0.55, "gap_on_a_mesh_that_misses_the_band_edges_eV": 1.04}}, {"height_ang": 8.38, "role": "the reference", "stands_at_eV": 0.012, "r2SCAN": {"without_the_guest": {"stacking": "cubic", "neighbours_ang": "4 In at 2.645", "bader_charge_e": -0.84}, "neighbours_ang": "4 In at 2.584", "move_off_the_site_ang": 0.0, "bader_charge_e": -0.55, "gap_on_a_mesh_that_misses_the_band_edges_eV": 1.04}}], "clean_fault_r2SCAN": {"energy_mJ_per_m2": 13.7, "expansion_along_the_normal_ang": 0.008, "volume_for_each_site_ang3": 28.51}, "perfect_crystal_r2SCAN": {"space_group": "F-43m (216)", "unstrained_cell_to_which_the_indices_refer": {"a_ang": 6.109, "b_ang": 6.109, "c_ang": 6.109, "alpha": 90.0, "beta": 90.0, "gamma": 90.0}, "bulk_modulus_at_fixed_shape_and_sites_GPa": 57, "unstrained_gap_eV": 0.09}, "structures_r2SCAN": {"about": "The atoms are those nearest the guest, in Å from it, with z along the fault's normal.", "cell_ang": [[12.959, -7.482, 0.0], [0.0, 14.964, 0.0], [0.0, 0.0, 35.287]], "at_a_height_of_1.33_ang": ["Ge 0.000 0.000 0.000", "In 2.111 1.218 0.858", "In -2.111 1.218 0.859", "In -0.002 -2.438 0.859", "In 0.001 0.001 -2.595", "As 2.175 1.256 3.521", "As 0.000 -2.511 3.522", "As 2.147 -3.754 0.007", "As -2.177 3.737 0.007", "As 2.178 3.738 0.007", "As -2.149 -3.755 0.007", "As -4.326 0.017 0.007", "As -2.176 1.256 3.522", "As 4.326 0.017 0.007", "As 0.001 -2.484 -3.559", "As -2.151 1.243 -3.559", "As 2.153 1.243 -3.558"], "at_the_reference": ["Ge 0.000 0.000 0.000", "In 2.111 1.219 0.855", "In -0.002 -2.438 0.857", "In -2.111 1.219 0.857", "In 0.000 -0.001 -2.585", "As 2.174 1.256 3.520", "As 2.150 -3.751 0.008", "As 0.000 -2.512 3.521", "As -4.325 0.013 0.009", "As 2.174 3.740 0.008", "As 4.326 0.013 0.008", "As -2.152 -1.243 -3.541", "As 2.154 -1.242 -3.541", "As -2.152 -3.753 0.008", "As 0.002 2.486 -3.540", "As -2.176 1.255 3.522", "As -2.175 3.739 0.008"]}, "run_times": ["r²SCAN relaxation of the perfect crystal, in the DFT code (2 atoms): 10 s on 8 vCPUs (AMD EPYC).", "r²SCAN relaxation of a fault, with single points of it and of the perfect crystal, in the DFT code, 2 runs (20 to 40 atoms): 141 to 866 s each on 16 vCPUs (AMD EPYC, Intel Xeon).", "a search of a guest's sites and forms on the learned potential PET-MAD (240 atoms): 66 s on 16 vCPUs (Intel Xeon).", "r²SCAN runs of the wide cell without a guest, in the DFT code, 2 runs (240 atoms): 104 to 528 s each on 16 vCPUs (AMD EPYC, AMD EPYC 9755).", "r²SCAN relaxation and single point of a guest at one site, in the DFT code, 3 runs (240 atoms): 1,866 to 3,112 s each on 16 vCPUs (AMD EPYC, Intel Xeon).", "r²SCAN relaxation and single point of a guest at one site, in the DFT code, 2 runs (240 atoms): 43 s each on one H100.", "HSE06 single points on r²SCAN's structures, in the DFT code (240 atoms): 131 s on one H100.", "PBEsol search for the perfect crystal's volume, in the DFT code (2 atoms): 4 s on 8 vCPUs (AMD EPYC).", "PBEsol single points on r²SCAN's structures, in the DFT code, 3 runs (240 atoms): 1,493 to 2,608 s each on 16 vCPUs (AMD EPYC, AMD EPYC 9755, Intel Xeon)."]}